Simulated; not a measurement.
{"formula": "Na2GePoO6", "space_group": "P-31c", "property": "effective masses", "method": {"name": "r²SCAN without spin–orbit coupling or phonons, as the bare bands' conductivity masses, averaged over each edge's carriers at 300 K", "program": "The DFT code and BoltzTraP2 26.3.1"}, "notes": ["A carrier's mass is the harmonic mean over directions.", "The distance to the next band is the least at one k-point, among the states within 0.1 eV of the edge.", "Spin–orbit coupling on its heavy atoms can change the masses markedly.", "Coordinates of k are in the reciprocal axes of the conventional cell.", "The remaining notes are on the crystal's structure and ground state.", "Nearly all the compounds of Po from which the hull is built are copies of like elements' compounds, so a missing competing phase is likelier than usual."], "caution": "Some of these results are doubtful; see the notes after them.", "structure": {"cell": {"a": 5.26, "c": 10.617}, "sites": [["Na", "4f", "1/3", "2/3", 0.5391], ["Ge", "2c", "1/3", "2/3", 0.25], ["Po", "2a", 0, 0, 0.25], ["O", "12i", 0.0603, 0.355, 0.1449]], "relaxed_in": "r²SCAN", "starting_structure": "a guess, made by putting other elements into another crystal's structure, with its cell estimated from like compounds, by learned potentials and a fit to DFT's volumes"}, "values": {"electron_mass_mₑ": 0.53, "electron_masses_by_direction_mₑ": {"in the ab plane": 0.43, "along c": 0.96}, "electron_density_of_states_mass_mₑ": 0.53, "effective_density_of_conduction_states_at_300_K_per_cm3": 9.8e+18, "conduction_bottom_at": "Γ", "distance_to_the_next_conduction_band_eV": 0.33, "hole_mass_mₑ": 17, "hole_masses_by_direction_mₑ": {"in the ab plane": 14, "along c": 34}, "hole_density_of_states_mass_mₑ": 31, "effective_density_of_valence_states_at_300_K_per_cm3": 4.3e+21, "valence_top_at": "near k = (0.57, −0.14, 0.25)", "distance_to_the_next_valence_band_eV": 0.0}, "ground_state": {"method": "r²SCAN", "program": "dft", "energy_above_hull_meV_per_atom": 21, "magnetic_order": "none"}, "notes_on_the_results": {"notes": ["HSE06 puts the valence top near k = (0.33, −0.17, 0.33), so the holes' masses may differ from these.", "The remaining notes are on the crystal's structure and ground state.", "Spin–orbit coupling narrows the gap in r²SCAN little, if at all. In our tests on such compounds of Pb, Bi or Po, that gap was typically 20 to 30% narrower than HSE06's, which may itself be too wide."], "on_the_method": {"known_error": "We have no test on bands as narrow as its holes', whose masses depend strongly on the functional, and whose real carriers often hop as small polarons, while in our tests the electrons' masses of 12 semiconductors were 8% off HSE06's."}}, "run_times": {"this_property": ["r²SCAN single point with band energies, 2 runs (20 atoms, 48 k-points): 13 s (bands at 1 k-point) and 27 s (bands at 35 k-points) on 4 vCPUs (Intel Xeon).", "r²SCAN single point with band energies, 4 runs (20 atoms, 48 k-points): from 14 s (bands at 61 k-points) to 98 s (bands at 320 k-points) on 16 vCPUs (Intel Xeon), summing to 3.0 min.", "BoltzTraP2, band interpolation and Boltzmann transport (20 atoms, 12 bands, 271 irreducible k-points): 7 s on 4 vCPUs (AMD EPYC).", "Together these used 52 vCPU-minutes."]}}